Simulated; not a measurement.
{"title": "V dissolved in IrAl", "series": ["Guests in IrAl, on the Al site", "Guests in IrAl, on the Ir site", "V in intermetallic compounds, on a host atom's site"], "method": "Plane-wave PAW DFT in our DFT code, in a neutral periodic cell of the ideal crystal, of fixed size, at 0 K, with no zero-point energy or spin–orbit coupling. The learned potential PET-OMat-S 1.0 proposed starting structures, and gives none of the values. r²SCAN relaxed them with quicker settings: a 2×2×2 k-mesh, a smearing of 0.2 eV, coarser grids, larger cores for a host's late metals, and plane waves that fade out around 390 eV. r²SCAN's energies are single points at those structures, on a 5×5×5 mesh (interpolated from a coarser one) with that cutoff at 570 eV and a search for lower electronic and magnetic states, and are extrapolated from a smearing of 0.1 eV to none. PBEsol, RPBE and optB86b-vdW gave single points on the coarse mesh, with spin only where r²SCAN has moments and with those structures stretched to each one's own lattice, and take r²SCAN's correction for the mesh.", "definitions": "A solution energy is that of putting one guest atom in the crystal, and is positive where that costs energy. The guest comes from body-centred cubic V. A removed host atom joins its own pure element (face-centred cubic Ir; face-centred cubic Al), so energies for different sites aren't for one equilibrium. A relaxation volume is by how much the defect would swell a free crystal, from the cell's pressure. The strain energy is roughly what that swelling would take off the solution energy, and hasn't been taken off.", "known_errors": "These solution energies haven't been checked against measurements. In tests, a final mesh 1.6 times as dense moved 9 solution energies by 0.03 eV on average (0.9% of their size, and 0.06 eV at most). Cells of twice the size moved 15 solution energies by 0.05 eV on average (1.4% of their size, and 0.19 eV at most). VASP in our DFT code's place moved 9 solution energies by 0.01 eV on average (0.3% of their size, and 0.03 eV at most).", "host": {"name": "IrAl", "structure": "CsCl type", "space_group": "Pm-3m (221)", "r²SCAN lattice constants, Å": [2.994, 2.994, 2.994], "r²SCAN bulk modulus, GPa": 250, "supercell": "108 sites, at least 12.7 Å from their images", "formation energy, eV per atom": {"r²SCAN": -1.04, "PBEsol": -0.93, "RPBE": -0.92, "optB86b-vdW": -0.93}, "r²SCAN mean Bader charges, e": {"Ir": -2.33, "Al": 2.33}}, "sites": {"on the Ir site": {"solution energy, eV": {"against pure Ir": {"r²SCAN": 0.91, "PBEsol": 1.36, "RPBE": 1.17, "optB86b-vdW": 1.31}}, "agreement": "r²SCAN, PBEsol, RPBE and optB86b-vdW put it from 0.91 to 1.36 eV, a spread of 49% of r²SCAN's value.", "in r²SCAN": {"guest's nearest atoms' distances, Å": {"Al": [2.61, 2.61, 2.61, 2.61, 2.61, 2.61, 2.61, 2.61], "Ir": [2.98, 2.98, 2.98, 2.98, 2.98, 2.98]}, "guest's Bader charge, e": 0.47, "guest's Bader volume, Å³": 12.0, "guest's moment, μB": 2.23, "relaxation volume, Å³": 1.6, "those distances in the perfect crystal, Å": {"Al": [2.59, 2.59, 2.59, 2.59, 2.59, 2.59, 2.59, 2.59], "Ir": [2.99, 2.99, 2.99, 2.99, 2.99, 2.99]}, "guest's distance from the site, Å": 0.0, "largest move of a host atom, Å": 0.02, "strain energy of the fixed cell, eV": 0.0, "atoms around the guest (x y z from it, Å)": "Al -1.51 -1.51 -1.51; Al -1.51 -1.51 1.51; Al 1.51 -1.51 -1.51; Al -1.51 1.51 -1.51; Al -1.51 1.51 1.51; Al 1.51 -1.51 1.51; Al 1.51 1.51 1.51; Al 1.51 1.51 -1.51; Ir -2.98 0.00 0.00; Ir 0.00 -2.98 0.00; Ir 2.98 0.00 0.00; Ir 0.00 2.98 0.00; Ir 0.00 0.00 -2.98; Ir 0.00 0.00 2.98"}}, "on the Al site": {"solution energy, eV": {"against pure Al": {"r²SCAN": 1.26, "PBEsol": 1.69, "RPBE": 1.45, "optB86b-vdW": 1.58}}, "agreement": "r²SCAN, PBEsol, RPBE and optB86b-vdW put it from 1.26 to 1.69 eV, a spread of 34% of r²SCAN's value.", "in r²SCAN": {"guest's nearest atoms' distances, Å": {"Ir": [2.62, 2.62, 2.62, 2.62, 2.63, 2.63, 2.63, 2.63], "Al": [2.97, 2.97, 2.97, 2.97, 2.97, 2.98]}, "guest's Bader charge, e": 1.22, "guest's Bader volume, Å³": 8.8, "guest's moment, μB": 1.78, "relaxation volume, Å³": 2.1, "those distances in the perfect crystal, Å": {"Ir": [2.59, 2.59, 2.59, 2.59, 2.59, 2.59, 2.59, 2.59], "Al": [2.99, 2.99, 2.99, 2.99, 2.99, 2.99]}, "guest's distance from the site, Å": 0.0, "largest move of a host atom, Å": 0.03, "strain energy of the fixed cell, eV": 0.0, "atoms around the guest (x y z from it, Å)": "Ir -1.51 -1.52 -1.52; Ir -1.51 -1.52 1.52; Ir -1.51 1.52 1.52; Ir -1.51 1.52 -1.52; Ir 1.52 -1.52 -1.52; Ir 1.52 -1.52 1.52; Ir 1.52 1.52 1.52; Ir 1.52 1.52 -1.52; Al 0.00 0.00 -2.97; Al 0.00 0.00 2.97; Al -2.97 0.00 0.00; Al 0.00 -2.97 0.00; Al 0.00 2.97 0.00; Al 2.98 0.00 0.00"}}}, "notes_on_the_results": {"doubts": ["In r²SCAN this ideal crystal would gain by forming vacancies at any chemical potentials, so a real one probably differs from it, and nothing is given for an equilibrium."]}, "run_times": ["r²SCAN relaxation of the perfect supercell, in our DFT code (108 atoms): 48 s on 16 vCPUs (AMD EPYC).", "r²SCAN single points at the full cutoff, on the fine mesh with a search for lower electronic states, and on the coarse mesh, in our DFT code, 3 runs (108 atoms): 32 to 37 s each on one H100.", "single points in PBEsol, RPBE, optB86b-vdW, in our DFT code, 3 runs (108 atoms): 11 to 30 s each on one H100.", "relaxations of a reference crystal or molecule in each functional, in our DFT code, 8 runs (1 to 2 atoms): 5 to 28 s each on 8 vCPUs (AMD EPYC, AMD EPYC 9755).", "a search for single sites' forms with the learned potential PET-OMat-S 1.0, which only proposes structures, 2 runs (108 atoms): 44 to 45 s each on 4 vCPUs (AMD EPYC).", "r²SCAN relaxations of one site, in our DFT code, 2 runs (108 atoms): 147 to 213 s each on 8 vCPUs (AMD EPYC 9755, Intel Xeon 6975P-C)."]}